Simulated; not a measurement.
{"formula": "Mg2Pd3", "space_group": "C2/m", "property": "plasma frequency and Fermi velocity", "method": {"name": "r²SCAN", "program": "The DFT code and BoltzTraP2 26.3.1", "known_error": "In our tests on 28 metals, its plasma frequencies missed the measured ones by 13% in the median and were mostly too high, most of all in the magnets Fe and FeSn, at 1.7 and 2.6 times the measured."}, "notes": ["BoltzTraP2 interpolated the bands from 1009 irreducible k-points. The sums over the Fermi surface are at 300 K, without spin–orbit coupling. The plasma frequency is Drude's, unscreened. All electrons are taken to have one mean free path λ, which isn't calculated. Correlations that make electrons heavier are left out."], "values": {"plasma_frequency_eV": 5.11, "rms_fermi_velocity_1e5_m_per_s": 7.95, "resistivity_times_mean_free_path_1e-16_ohm_m2": 15.8, "lowest_plasma_frequency_eV": 4.74, "highest_plasma_frequency_eV": 5.61, "resistivity_times_mean_free_path_along_best_axis_1e-16_ohm_m2": 13.1, "resistivity_times_mean_free_path_along_worst_axis_1e-16_ohm_m2": 18.7}, "structure": {"cell": {"a": 14.36, "b": 4.211, "c": 5.474, "beta": 111.24}, "sites": [["Mg", "4i", 0.1982, 0, 0.1118], ["Mg", "4i", 0.4079, 0, 0.6692], ["Pd", "2a", 0, 0, 0], ["Pd", "2c", 0, 0, 0.5], ["Pd", "4i", 0.2051, 0, 0.6172], ["Pd", "4i", 0.3925, 0, 0.1639]], "relaxed_in": "r²SCAN", "starting_structure": "a guess, made by putting other elements into another crystal's structure, and relaxing or resizing it with learned potentials"}, "ground_state": {"method": "r²SCAN", "program": "dft", "energy_above_hull_meV_per_atom": 0, "magnetic_order": "none"}, "notes_on_the_results": {"notes": ["The plasma frequency is 5.61 eV at 28° from [101], 4.94 along b and 4.74 at 23° from [10−1], with a root mean square of 5.11. On their own k-mesh, these sums have 0.24 states per eV and atom at the Fermi level.", "The resistivity times λ is 13.1 × 10⁻¹⁶ Ω m² at 30° from [101], 16.6 along b and 18.7 at 20° from [10−1], with a harmonic mean of 15.8."]}, "run_times": {"this_property": ["r²SCAN single point with band energies, 5 runs (10 atoms, 315 k-points): from 9 s (bands at 403 k-points) to 27 s (bands at 1,009 k-points) on 16 vCPUs (AMD EPYC), summing to 81 s.", "BoltzTraP2, band interpolation and Boltzmann transport, 3 runs (10 atoms, 4 bands): from 9 s (137 irreducible k-points) to 11 s (1,009 irreducible k-points) on 4 vCPUs (Intel Xeon), summing to 30 s.", "Together these used 24 vCPU-minutes."]}}